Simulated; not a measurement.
{"material": "F-43m AlAs(110) on Pna2₁ CdP₂(100)", "family": "junctions of semiconductors and insulators", "design": {"substrate": "CdP2", "film": "AlAs", "fit": 1}, "method": "One abrupt interface between two stoichiometric slabs in vacuum, at 0 K, with the film strained to the substrate. Indices are on the axes of each space group's standard setting. Each crystal was relaxed beforehand in r²SCAN+rVV10 in VASP. The learned potential PET-MAD ranked its faces and endings, and with D3 chose the arrangement, and but for magnetic metals and some other magnets set the film's thinning and inner displacements and each slab's far face, which DFT holds as they are. r²SCAN+rVV10 in our DFT code (PAW, 480 eV, dipole correction) relaxed up to 6 Å on each side of the interface, and the same atoms of each slab alone, for up to three pairs of endings. The values are those of the pair with the highest work of separation less the cost of its two cuts, which is the potential's less what the bare slabs gain in DFT. Band edges are those of the unstrained bulk crystals in HSE06, plus any spin–orbit shift from r²SCAN in VASP, lined up by the atoms' potentials in each slab's middle, and followed to the interface along any field there.", "check_against_measurements": {"summary": "The valence offsets were compared with published measurements on 103 pairs, whatever face was measured, and the conduction offsets on 40, many of them derived from measured gaps. They were 0.91 and 0.93 eV off (root mean square). Half of the valence offsets were within 0.38 eV, but 19 missed by over 1 eV, and the worst by 3.9 eV. Sorted afterwards, those with a face that is said to be made neutral by a partly filled plane, or with a warning of a field, did no better than predicting no change, and those with a gap of over 6 eV were about 1.2 eV off. The work and the dipole are unchecked. About a fifth of the library was added after this comparison: most of its magnets, ordered alloys and semimetals, every crystal of over 24 atoms, and those with Pr, Nd or a noble gas.", "properties": {"valence offset": {"bar": "missed, with a mean error in a change of 0.92 eV, against a bar of 0.35 and 1.76 for predicting no change", "least_change_taken_as_resolved": "0.95 eV"}, "conduction offset": {"bar": "missed, with a mean error in a change of 0.70 eV, against a bar of 0.35 and 1.42 for predicting no change", "least_change_taken_as_resolved": "0.95 eV"}}}, "known_limit": "Our DFT code often warns that a k-mesh, which is shifted off Γ, lacks the crystal's symmetry. For 107 bulk crystals with that warning, the HSE06 gaps were within 0.1 eV of VASP's. Its effect on the slabs is untested.", "warnings": ["Nothing tests how far the two crystals would react in time, or whether this interface could be grown. Other faces, endings or oxygen contents can give very different values."], "substrate": {"formula": "CdP2", "space_group": "Pna2_1", "lattice_lengths_A": [9.919, 5.402, 5.17], "face": "(100)", "cells_in_the_ending": 1, "outer_planes_before_relaxing": "Cd, P at 0.3 Å, P₂ at 1.5 Å, P at 2.7 Å", "on_the_relaxed_bare_face": "each element's outermost atom lies at a depth of 0.0 Å for P and 0.3 Å for Cd", "hse06_gap_eV": 2.12, "r2scan_rvv10_gap_without_spin_orbit_coupling_eV": 1.6, "spin_orbit_coupling_included": true, "bare_ionisation_energy_eV": 5.06, "bare_electron_affinity_eV": 2.94}, "film": {"formula": "AlAs", "space_group": "F-43m", "lattice_lengths_A": [5.667, 5.667, 5.667], "face": "(110)", "cells_in_the_ending": 1, "outer_planes_before_relaxing": "AlAs, AlAs at 2.0 Å", "on_the_relaxed_bare_face": "each element's outermost atom lies at a depth of 0.0 Å for As and 0.7 Å for Al", "note": "The lattice lengths are the unstrained crystal's, and the bare levels the strained film's.", "hse06_gap_eV": 1.98, "r2scan_rvv10_gap_without_spin_orbit_coupling_eV": 1.76, "spin_orbit_coupling_included": true, "bare_ionisation_energy_eV": 5.79, "bare_electron_affinity_eV": 3.81}, "fit": "6 cells of AlAs(110) on 5 of CdP₂(100), with [001] along [012], in 139.7 Å² and 228 atoms; the film is strained by +3.7% and −1.2% in the plane and −0.8% along its normal", "values": {"valence_offset_eV": -0.26, "conduction_offset_eV": -0.4, "work_of_separation_J_per_m2": 0.49, "shortest_distance_across_A": 2.43, "interface_dipole_eV": 0.47, "alignment": "staggered (type II), with the lower conduction edge in AlAs and the higher valence edge in CdP₂"}, "standard_errors": {}, "definitions": {"valence_offset_eV": "The film's valence edge less the substrate's.", "conduction_offset_eV": "The film's conduction edge less the substrate's.", "work_of_separation_J_per_m2": "The energy to part the interface into two relaxed slabs, with the film still strained.", "shortest_distance_across_A": "The shortest distance between an atom of the substrate and one of the film.", "interface_dipole_eV": "How far joining raises the film's levels against the substrate's, from where a common vacuum level puts them."}, "search": ["the learned potential PET-MAD, with D3's dispersion, relaxed 32 placings, and has a work of separation of 0.59 J/m² for this one", "CdP₂ ends, before relaxing and in one cell of its face, in Cd, P at 0.3 Å, P₂ at 1.5 Å, P at 2.7 Å", "AlAs ends, before relaxing and in one cell of its face, in AlAs, AlAs at 2.0 Å"], "other_endings": [], "bonding": "shortest distance across 2.43 Å (Al–P, the film's atom first); contacts within 1.17 times their covalent radii and 0.7 Å of both atoms' shortest: Al–P 1.4 per nm² at 2.43–2.53 Å, As–P 0.7 per nm² at 2.44 Å, Al–Cd 1.4 per nm² at 2.65–2.68 Å, As–Cd 2.9 per nm² at 2.66–2.97 Å", "structure": {"cell_A": [[-10.34, 5.402, 0.0], [-5.17, -10.805, 0.0], [0.0, 0.0, 50.4]], "symbols": "Cd P P P P Cd Cd P P P P Cd Cd P P P P Cd Cd P P P P Cd Cd P P P P Cd Cd P P P P Cd Cd P P P P Cd Cd P P P P Cd Cd P P P P Cd Cd P P P P Cd Cd P P P P Cd Cd P P P P Cd Cd P P P P Cd Cd P P P P Cd Cd P P P P Cd Cd P P P P Cd Cd P P P P Cd Cd P P P P Cd Cd P P P P Cd Cd P P P P Cd Al As Al As Al As Al As Al As Al As Al As Al As Al As Al As Al As Al As Al As Al As Al As Al As Al As Al As Al As Al As Al As Al As Al As Al As Al As Al As Al As Al As Al As Al As Al As Al As Al As Al As Al As Al As Al As Al As Al As Al As Al As Al As Al As Al As Al As Al As Al As Al As Al As Al As Al As Al As Al As Al As", "substrate_atoms": 120, "positions_from_the_learned_potential_A": [[-7.55, -4.76, 7.57], [-5.82, -2.9, 7.29], [-6.93, -1.56, 8.58], [-9.63, -3.91, 8.73], [-8.55, -2.39, 9.84], [-10.33, -0.56, 10.18], [-7.75, -3.24, 12.07], [-5.96, -5.08, 12.41], [-6.98, -1.23, 13.53], [-9.57, -4.18, 13.65], [-8.55, -0.32, 14.78], [-10.34, -2.16, 15.11], [-7.75, -4.86, 17.03], [-5.96, -3.02, 17.37], [-6.98, -1.48, 18.49], [-9.57, -3.93, 18.61], [-8.55, -2.38, 19.74], [-10.34, -0.54, 20.07], [-7.68, -3.17, 22.0], [-5.85, -5.02, 22.27], [-7.04, -1.18, 23.58], [-9.43, -4.29, 23.5], [-8.9, -0.4, 24.61], [-10.63, -2.42, 24.84], [-7.55, 0.64, 7.57], [-5.82, 2.5, 7.29], [-12.1, -6.96, 8.58], [-9.63, 1.5, 8.73], [-8.55, 3.02, 9.84], [-10.33, 4.85, 10.18], [-7.75, 2.16, 12.07], [-5.96, 0.32, 12.41], [-12.15, -6.63, 13.53], [-9.57, 1.23, 13.65], [-13.72, -5.72, 14.78], [-10.34, 3.24, 15.11], [-7.75, 0.54, 17.03], [-5.96, 2.38, 17.37], [-12.15, -6.88, 18.49], [-9.57, 1.48, 18.61], [-8.55, 3.02, 19.74], [-10.34, 4.86, 20.07], [-7.73, 2.14, 22.0], [-5.94, 0.29, 22.43], [-12.12, -6.68, 23.44], [-9.64, 1.29, 23.54], [-13.58, -5.68, 24.74], [-10.31, 3.34, 25.0], [-2.38, -4.76, 7.57], [-10.99, 2.5, 7.29], [-1.76, -1.56, 8.58], [-4.46, -3.91, 8.73], [-3.38, -2.39, 9.84], [-5.16, -0.56, 10.18], [-2.58, -3.24, 12.07], [-11.13, 0.32, 12.41], [-1.81, -1.23, 13.53], [-4.4, -4.18, 13.65], [-3.38, -0.32, 14.78], [-5.17, -2.16, 15.11], [-2.58, -4.86, 17.03], [-11.13, 2.38, 17.37], [-1.81, -1.48, 18.49], [-4.4, -3.93, 18.61], [-3.38, -2.38, 19.74], [-5.17, -0.54, 20.07], [-2.73, -3.11, 22.11], [-11.25, 0.45, 22.26], [-1.88, -1.13, 23.51], [-4.49, -4.11, 23.72], [-3.32, -0.12, 24.87], [-5.57, -2.19, 25.37], [-2.38, 0.64, 7.57], [-5.82, -8.31, 7.29], [-6.93, -6.96, 8.58], [-4.46, 1.5, 8.73], [-8.55, -7.79, 9.84], [-10.33, -5.96, 10.18], [-7.75, -8.64, 12.07], [-0.79, 0.32, 12.41], [-6.98, -6.63, 13.53], [-4.4, 1.23, 13.65], [-8.55, -5.72, 14.78], [-10.34, -7.56, 15.11], [-2.58, 0.54, 17.03], [-5.96, -8.42, 17.37], [-6.98, -6.88, 18.49], [-4.4, 1.48, 18.61], [-8.55, -7.79, 19.74], [-10.34, -5.94, 20.07], [-7.73, -8.67, 21.92], [-0.84, 0.27, 22.26], [-6.94, -6.62, 23.26], [-4.32, 1.32, 23.6], [-8.25, -5.67, 24.68], [-10.18, -7.46, 24.96], [-12.72, -4.76, 7.57], [-10.99, -2.9, 7.29], [-12.1, -1.56, 8.58], [-4.46, -9.31, 8.73], [-13.72, -2.39, 9.84], [-5.16, -5.96, 10.18], [-12.92, -3.24, 12.07], [-11.13, -5.08, 12.41], [-12.15, -1.23, 13.53], [-14.74, -4.18, 13.65], [-3.38, -5.72, 14.78], [-5.17, -7.56, 15.11], [-12.92, -4.86, 17.03], [-11.13, -3.02, 17.37], [-12.15, -1.48, 18.49], [-14.74, -3.93, 18.61], [-13.72, -2.38, 19.74], [-5.17, -5.94, 20.07], [-12.82, -3.32, 21.89], [-11.07, -5.15, 22.31], [-12.24, -1.12, 23.34], [-14.61, -4.36, 23.36], [-3.51, -5.84, 24.64], [-5.18, -7.84, 24.64], [-10.21, -3.97, 42.44], [-4.85, -8.99, 43.11], [-14.05, -4.21, 41.03], [-11.89, -3.07, 40.93], [-10.59, -3.78, 38.94], [-4.97, -8.94, 38.98], [-14.05, -4.22, 36.98], [-11.88, -3.07, 36.98], [-10.6, -3.77, 34.99], [-4.99, -8.92, 34.99], [-14.05, -4.22, 33.0], [-11.88, -3.07, 33.01], [-10.61, -3.79, 31.02], [-4.97, -8.92, 31.0], [-14.06, -4.19, 28.96], [-11.86, -3.09, 28.98], [-10.34, -3.68, 27.11], [-5.18, -8.95, 27.04], [-5.04, -6.67, 42.44], [-10.02, -6.28, 43.11], [-8.88, -6.91, 41.03], [-6.72, -5.77, 40.93], [-5.42, -6.48, 38.94], [-10.14, -6.23, 38.98], [-8.88, -6.92, 36.98], [-6.71, -5.77, 36.98], [-5.43, -6.47, 34.99], [-10.16, -6.22, 34.99], [-8.88, -6.92, 33.0], [-6.71, -5.77, 33.01], [-5.4, -6.48, 31.06], [-10.17, -6.24, 31.03], [-8.89, -6.97, 29.05], [-6.81, -5.69, 29.19], [-5.33, -6.64, 27.62], [-10.27, -6.14, 27.24], [-6.77, 3.24, 42.44], [-1.4, -1.78, 43.11], [-10.61, 2.99, 41.03], [-8.44, 4.14, 40.93], [-7.14, 3.42, 38.94], [-1.52, -1.73, 38.98], [-10.6, 2.98, 36.98], [-8.44, 4.13, 36.98], [-7.15, 3.43, 34.99], [-1.54, -1.72, 34.99], [-10.6, 2.98, 33.0], [-8.44, 4.13, 33.01], [-7.17, 3.43, 31.06], [-1.54, -1.72, 31.06], [-10.65, 2.87, 29.1], [-8.59, 4.16, 29.14], [-6.97, 3.27, 27.66], [-1.49, -1.87, 27.12], [-1.6, 0.54, 42.44], [-6.57, 0.92, 43.11], [-5.44, 0.29, 41.03], [-3.27, 1.44, 40.93], [-1.97, 0.72, 38.94], [-6.69, 0.97, 38.98], [-5.43, 0.28, 36.98], [-3.27, 1.43, 36.98], [-1.98, 0.73, 34.99], [-6.71, 0.98, 34.99], [-5.43, 0.28, 33.0], [-3.27, 1.43, 33.01], [-1.97, 0.73, 31.0], [-6.74, 0.99, 31.04], [-5.44, 0.34, 29.06], [-3.26, 1.4, 28.99], [-2.1, 0.51, 26.99], [-6.42, 1.06, 26.94], [-8.49, -0.36, 42.44], [-3.13, -5.38, 43.11], [-12.33, -0.61, 41.03], [-10.17, 0.54, 40.93], [-8.86, -0.18, 38.94], [-3.24, -5.33, 38.98], [-12.32, -0.62, 36.98], [-10.16, 0.53, 36.98], [-8.88, -0.17, 34.99], [-3.27, -5.32, 34.99], [-12.32, -0.62, 33.0], [-10.16, 0.53, 33.01], [-8.9, -0.17, 30.99], [-3.22, -5.33, 30.93], [-12.2, -0.66, 28.94], [-10.05, 0.48, 28.86], [-8.44, -0.25, 27.01], [-3.37, -5.29, 27.0], [-3.32, -3.07, 42.44], [-8.3, -2.68, 43.11], [-7.16, -3.31, 41.03], [-5.0, -2.17, 40.93], [-3.69, -2.88, 38.94], [-8.41, -2.63, 38.98], [-7.15, -3.32, 36.98], [-4.99, -2.17, 36.98], [-3.71, -2.87, 34.99], [-8.44, -2.62, 34.99], [-7.15, -3.32, 33.0], [-4.99, -2.17, 33.01], [-3.68, -2.88, 31.07], [-8.47, -2.61, 31.05], [-7.11, -3.23, 29.12], [-4.95, -2.11, 29.16], [-3.74, -2.81, 27.13], [-8.06, -2.68, 27.0]], "relaxed_positions_A": [[-7.55, -4.76, 7.57], [-5.82, -2.9, 7.29], [-6.93, -1.56, 8.58], [-9.63, -3.91, 8.73], [-8.55, -2.39, 9.84], [-10.33, -0.56, 10.18], [-7.75, -3.24, 12.07], [-5.96, -5.08, 12.41], [-6.98, -1.23, 13.53], [-9.57, -4.18, 13.65], [-8.55, -0.32, 14.78], [-10.34, -2.16, 15.11], [-7.75, -4.86, 17.03], [-5.96, -3.02, 17.37], [-6.98, -1.48, 18.49], [-9.57, -3.93, 18.61], [-8.55, -2.38, 19.74], [-10.34, -0.54, 20.07], [-7.69, -3.18, 22.0], [-5.86, -5.01, 22.29], [-7.07, -1.18, 23.57], [-9.44, -4.27, 23.55], [-8.88, -0.4, 24.65], [-10.62, -2.38, 24.85], [-7.55, 0.64, 7.57], [-5.82, 2.5, 7.29], [-12.1, -6.96, 8.58], [-9.63, 1.5, 8.73], [-8.55, 3.02, 9.84], [-10.33, 4.85, 10.18], [-7.75, 2.16, 12.07], [-5.96, 0.32, 12.41], [-12.15, -6.63, 13.53], [-9.57, 1.23, 13.65], [-13.72, -5.72, 14.78], [-10.34, 3.24, 15.11], [-7.75, 0.54, 17.03], [-5.96, 2.38, 17.37], [-12.15, -6.88, 18.49], [-9.57, 1.48, 18.61], [-8.55, 3.02, 19.74], [-10.34, 4.86, 20.07], [-7.73, 2.14, 22.0], [-5.93, 0.3, 22.43], [-12.11, -6.69, 23.46], [-9.64, 1.28, 23.56], [-13.56, -5.67, 24.78], [-10.28, 3.34, 25.01], [-2.38, -4.76, 7.57], [-10.99, 2.5, 7.29], [-1.76, -1.56, 8.58], [-4.46, -3.91, 8.73], [-3.38, -2.39, 9.84], [-5.16, -0.56, 10.18], [-2.58, -3.24, 12.07], [-11.13, 0.32, 12.41], [-1.81, -1.23, 13.53], [-4.4, -4.18, 13.65], [-3.38, -0.32, 14.78], [-5.17, -2.16, 15.11], [-2.58, -4.86, 17.03], [-11.13, 2.38, 17.37], [-1.81, -1.48, 18.49], [-4.4, -3.93, 18.61], [-3.38, -2.38, 19.74], [-5.17, -0.54, 20.07], [-2.71, -3.12, 22.09], [-11.24, 0.44, 22.28], [-1.88, -1.15, 23.54], [-4.48, -4.09, 23.72], [-3.34, -0.14, 24.9], [-5.58, -2.22, 25.36], [-2.38, 0.64, 7.57], [-5.82, -8.31, 7.29], [-6.93, -6.96, 8.58], [-4.46, 1.5, 8.73], [-8.55, -7.79, 9.84], [-10.33, -5.96, 10.18], [-7.75, -8.64, 12.07], [-0.79, 0.32, 12.41], [-6.98, -6.63, 13.53], [-4.4, 1.23, 13.65], [-8.55, -5.72, 14.78], [-10.34, -7.56, 15.11], [-2.58, 0.54, 17.03], [-5.96, -8.42, 17.37], [-6.98, -6.88, 18.49], [-4.4, 1.48, 18.61], [-8.55, -7.79, 19.74], [-10.34, -5.94, 20.07], [-7.73, -8.69, 21.93], [-0.84, 0.25, 22.28], [-6.95, -6.61, 23.27], [-4.34, 1.3, 23.61], [-8.23, -5.65, 24.72], [-10.13, -7.44, 24.95], [-12.72, -4.76, 7.57], [-10.99, -2.9, 7.29], [-12.1, -1.56, 8.58], [-4.46, -9.31, 8.73], [-13.72, -2.39, 9.84], [-5.16, -5.96, 10.18], [-12.92, -3.24, 12.07], [-11.13, -5.08, 12.41], [-12.15, -1.23, 13.53], [-14.74, -4.18, 13.65], [-3.38, -5.72, 14.78], [-5.17, -7.56, 15.11], [-12.92, -4.86, 17.03], [-11.13, -3.02, 17.37], [-12.15, -1.48, 18.49], [-14.74, -3.93, 18.61], [-13.72, -2.38, 19.74], [-5.17, -5.94, 20.07], [-12.83, -3.35, 21.9], [-11.04, -5.16, 22.33], [-12.28, -1.13, 23.36], [-14.61, -4.37, 23.39], [-3.53, -5.82, 24.67], [-5.17, -7.82, 24.63], [-10.22, -3.97, 42.48], [-4.86, -8.99, 43.15], [-14.06, -4.21, 41.07], [-11.9, -3.07, 40.97], [-10.6, -3.78, 38.98], [-4.98, -8.94, 39.02], [-14.06, -4.22, 37.02], [-11.89, -3.07, 37.02], [-10.61, -3.77, 35.03], [-5.0, -8.92, 35.03], [-14.06, -4.22, 33.04], [-11.89, -3.07, 33.04], [-10.63, -3.78, 31.05], [-4.98, -8.92, 31.03], [-14.08, -4.18, 28.99], [-11.88, -3.09, 29.02], [-10.38, -3.7, 27.13], [-5.19, -8.95, 27.04], [-5.05, -6.67, 42.48], [-10.03, -6.29, 43.15], [-8.89, -6.92, 41.07], [-6.73, -5.77, 40.97], [-5.43, -6.48, 38.98], [-10.15, -6.24, 39.02], [-8.89, -6.92, 37.02], [-6.72, -5.77, 37.02], [-5.44, -6.47, 35.03], [-10.17, -6.22, 35.03], [-8.89, -6.92, 33.04], [-6.72, -5.77, 33.04], [-5.41, -6.48, 31.09], [-10.18, -6.24, 31.08], [-8.91, -6.98, 29.1], [-6.83, -5.69, 29.22], [-5.37, -6.64, 27.62], [-10.28, -6.15, 27.28], [-6.78, 3.24, 42.48], [-1.41, -1.78, 43.15], [-10.62, 2.99, 41.07], [-8.45, 4.14, 40.97], [-7.15, 3.42, 38.98], [-1.53, -1.73, 39.02], [-10.61, 2.98, 37.02], [-8.45, 4.13, 37.02], [-7.16, 3.43, 35.03], [-1.55, -1.72, 35.03], [-10.61, 2.98, 33.04], [-8.45, 4.13, 33.04], [-7.18, 3.44, 31.09], [-1.54, -1.73, 31.1], [-10.66, 2.88, 29.12], [-8.6, 4.17, 29.17], [-6.99, 3.28, 27.66], [-1.51, -1.86, 27.15], [-1.61, 0.53, 42.48], [-6.58, 0.92, 43.15], [-5.45, 0.29, 41.07], [-3.28, 1.44, 40.97], [-1.98, 0.72, 38.98], [-6.7, 0.97, 39.02], [-5.44, 0.28, 37.02], [-3.28, 1.43, 37.02], [-1.99, 0.73, 35.03], [-6.72, 0.98, 35.03], [-5.44, 0.28, 33.04], [-3.28, 1.43, 33.04], [-1.98, 0.73, 31.03], [-6.75, 0.99, 31.08], [-5.46, 0.35, 29.08], [-3.27, 1.4, 29.03], [-2.12, 0.52, 27.0], [-6.42, 1.07, 26.96], [-8.5, -0.37, 42.48], [-3.14, -5.38, 43.15], [-12.34, -0.61, 41.07], [-10.18, 0.53, 40.97], [-8.87, -0.18, 38.98], [-3.25, -5.33, 39.02], [-12.33, -0.62, 37.02], [-10.17, 0.53, 37.02], [-8.89, -0.17, 35.03], [-3.28, -5.32, 35.03], [-12.33, -0.62, 33.04], [-10.17, 0.53, 33.04], [-8.91, -0.17, 31.02], [-3.23, -5.33, 30.97], [-12.21, -0.66, 28.97], [-10.05, 0.48, 28.89], [-8.44, -0.25, 27.03], [-3.39, -5.3, 27.04], [-3.33, -3.07, 42.48], [-8.31, -2.68, 43.15], [-7.17, -3.31, 41.07], [-5.01, -2.17, 40.97], [-3.7, -2.88, 38.98], [-8.42, -2.63, 39.02], [-7.16, -3.32, 37.02], [-5.0, -2.17, 37.02], [-3.72, -2.87, 35.03], [-8.45, -2.62, 35.03], [-7.16, -3.32, 33.04], [-5.0, -2.17, 33.04], [-3.68, -2.88, 31.11], [-8.47, -2.61, 31.08], [-7.13, -3.22, 29.12], [-4.97, -2.1, 29.21], [-3.74, -2.83, 27.21], [-8.04, -2.69, 26.96]], "largest_force_eV_per_A": 0.023}, "run_times": ["structure search with the learned potential PET-MAD and D3 (228 atoms): 563 s on 16 vCPUs (AMD EPYC).", "r²SCAN+rVV10 potentials and edges of a bulk crystal in our DFT code, 2 runs (2 to 12 atoms): 4 to 7 s each on 16 vCPUs (AMD EPYC).", "HSE06 band edges of a bulk crystal in our DFT code, 2 runs (2 to 12 atoms): 6 to 13 s each on 16 vCPUs (AMD EPYC).", "r²SCAN+rVV10 relaxation of a slab in our DFT code, 3 runs (108 to 228 atoms): 76 to 635 s each on 16 vCPUs (AMD EPYC).", "r²SCAN+rVV10 single point of a slab in our DFT code, 3 runs (108 to 228 atoms): 41 to 251 s each on 16 vCPUs (AMD EPYC, Intel Xeon)."]}